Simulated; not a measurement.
{"material": "perovskite CaTiO₃ with 1 Sr for Ca and 1 Hf for Ti in 8 formula units, with its cations in a quasi-random order, stress-free", "wanted": "its energy against competing phases", "series": ["perovskite ATiO₃ with 1 Sr for A and 1 Hf for Ti in 8 formula units, with its cations in a quasi-random order, stress-free: A changes", "perovskite CaTiO₃ with 1 Sr for Ca and 1 M for Ti in 8 formula units, with its cations in a quasi-random order, stress-free: M changes", "perovskite CaTiO₃ with 1 Sr for Ca in 8 formula units, made neutral, with its cations in a quasi-random order, stress-free: what makes it neutral changes", "perovskite CaTiO₃ with n times 1 Sr for Ca and 1 Hf for Ti, with its cations in a quasi-random order, stress-free: the share changes", "perovskite CaTiO₃ with 1 M for Ca and 1 Hf for Ti in 8 formula units, with its cations in a quasi-random order, stress-free: M changes"], "method": "Plane-wave PAW DFT in VASP 6.6.1 (a patched build, r10), at 0 K and without spin, in a neutral periodic cell, Ca₇SrTi₇HfO₂₄. It has a cutoff of 600 eV, mostly the GW potentials, a correction for Pulay stress, and 8 k-points, moved a quarter of a step off Γ. Its cations' order is the one in that cell whose pair correlations are nearest to a random alloy's. The learned potential PET-MAD searched for distortions from 34 shaken starts, and PBEsol relaxed its lowest 3 minima and went on from the lowest. Each functional relaxed the atoms and the lattice itself, and went on downhill wherever a vibration at Γ was unstable, alone or with a strain, whose stiffness was taken from the learned potential. So only distortions with this cell's period were tried. Each other phase has its own search and relaxations, in a cell and on a k-mesh of its own. HSE06's energies are for the r²SCAN+rVV10 structures, as PBEsol's on a fine k-mesh plus the hybrid's change from it on a coarse one.", "definitions": "A formula unit is that of the undoped host, CaTiO₃, with its share of any added or missing atoms. Energies have no zero-point or thermal part, and no surfaces. A cell's framework is the bonds of the cations on Ti's sites, up to 1.3 times each one's mean length. The cell counts as its phase while it keeps most of the ideal framework's bonds, gains few others, and keeps roughly its shape, so it may be tilted, distorted, or rebuilt around a dopant. Coordinations are Hoppe's effective ones. Other compounds of these elements, which weren't tried, may lie lower.", "known_errors": ["These energies have no check against measurements for such oxides.", "In four cases, finer k-meshes moved these energies by up to 1.5 meV per formula unit (6% of that difference), and HSE06's by up to 4 meV (1% of that one).", "A doped cell is one arrangement, and not an average over them. So the arrangement, and the cell's shape, can decide the sign of a change, and of a trend with the share.", "The learned potential slightly favours polar forms. Of the first 135 cells that were searched again from another seed, two ended lower, by 1 and 4 meV per formula unit. "], "a_formula_unit_could_split_into": {"perovskite CaTiO₃": 0.875, "perovskite SrHfO₃": 0.125}, "its energy over the compounds into which it could split, in meV per formula unit": {"r²SCAN+rVV10": 58.6, "PBEsol": 55.2, "LDA": 60.5, "HSE06": 54.3, "methods_agree_on_the_sign": "yes"}, "each_phase_in_r²SCAN+rVV10": {"perovskite": {"space_group": "P1", "a_b_c_A": [3.849, 3.837, 3.852], "volume_per_formula_unit_A3": 56.88, "mean_bond_A_and_coordination": {"Ca": [2.477, 7.6], "Sr": [2.603, 8.7], "Ti": [1.953, 5.9], "Hf": [2.052, 6.0]}, "framework's_bonds": {"ideal": 48, "lost": 0, "new": 0}, "largest_shift_from_an_ideal_site_A": 0.55, "HSE06_gap_eV": 4.0}, "perovskite CaTiO₃": {"space_group": "Pnma", "a_b_c_A": [3.813, 3.813, 3.802], "volume_per_formula_unit_A3": 55.25, "mean_bond_A_and_coordination": {"Ca": [2.462, 7.7], "Ti": [1.953, 6.0]}, "framework's_bonds": {"ideal": 24, "lost": 0, "new": 0}, "largest_shift_from_an_ideal_site_A": 0.44, "HSE06_gap_eV": 3.97}, "perovskite SrHfO₃": {"space_group": "Pnma", "a_b_c_A": [4.078, 4.078, 4.071], "volume_per_formula_unit_A3": 67.69, "mean_bond_A_and_coordination": {"Sr": [2.687, 8.2], "Hf": [2.078, 6.0]}, "framework's_bonds": {"ideal": 24, "lost": 0, "new": 0}, "largest_shift_from_an_ideal_site_A": 0.41, "HSE06_gap_eV": 5.86}}, "run_times": ["a search with the learned potential PET-MAD, 3 runs (20 to 40 atoms): 61 to 328 s each on 16 vCPUs (AMD EPYC).", "PBEsol relaxation in VASP, 4 runs (40 atoms): 351 to 1,161 s each on 32 vCPUs (AMD EPYC).", "PBEsol forces on displaced atoms in VASP, 13 runs (40 atoms): 1,274 to 2,318 s each on 32 vCPUs (AMD EPYC, Intel Xeon).", "r²SCAN+rVV10 relaxation in VASP, 2 runs (40 atoms): 488 to 1,289 s each on 32 vCPUs (AMD EPYC, Intel Xeon).", "PBEsol permittivity and Born charges by perturbation theory in VASP, 2 runs (40 atoms): 1,405 to 2,364 s each on 32 vCPUs (AMD EPYC).", "r²SCAN+rVV10 forces on displaced atoms in VASP, 8 runs (40 atoms): 749 to 2,048 s each on 32 vCPUs (AMD EPYC, Intel Xeon).", "r²SCAN+rVV10 relaxation under constant forces in VASP, 6 runs (40 atoms): 625 to 1,765 s each on 32 vCPUs (AMD EPYC, Intel Xeon).", "r²SCAN+rVV10 levels on a fine mesh in VASP (40 atoms): 1,369 s on 32 vCPUs (AMD EPYC).", "PBEsol relaxation under constant forces in VASP, 2 runs (40 atoms): 707 to 773 s each on 32 vCPUs (AMD EPYC, Intel Xeon).", "PBEsol levels on a fine mesh in VASP, 2 runs (40 atoms): 547 to 663 s each on 32 vCPUs (AMD EPYC).", "LDA relaxation in VASP (40 atoms): 1,054 s on 32 vCPUs (AMD EPYC).", "LDA forces on displaced atoms in VASP, 3 runs (40 atoms): 1,491 to 1,832 s each on 32 vCPUs (AMD EPYC).", "LDA permittivity and Born charges by perturbation theory in VASP (40 atoms): 1,884 s on 32 vCPUs (Intel Xeon).", "LDA relaxation under constant forces in VASP, 2 runs (40 atoms): 640 to 956 s each on 32 vCPUs (AMD EPYC).", "LDA levels on a fine mesh in VASP (40 atoms): 318 s on 32 vCPUs (Intel Xeon).", "HSE06 single point in VASP, 3 runs (20 to 40 atoms): 455 to 1,799 s each on 32 vCPUs (AMD EPYC).", "dielectric-dependent hybrid single point in VASP (40 atoms): 872 s on 32 vCPUs (AMD EPYC).", "PBEsol relaxation in VASP, 4 runs (20 atoms): 103 to 195 s each on 16 vCPUs (Intel Xeon).", "PBEsol forces on displaced atoms in VASP, 4 runs (20 atoms): 451 to 791 s each on 16 vCPUs (AMD EPYC, Intel Xeon).", "r²SCAN+rVV10 relaxation in VASP, 2 runs (20 atoms): 630 to 967 s each on 16 vCPUs (AMD EPYC).", "PBEsol permittivity and Born charges by perturbation theory in VASP, 2 runs (20 atoms): 544 to 872 s each on 16 vCPUs (AMD EPYC).", "r²SCAN+rVV10 forces on displaced atoms in VASP, 5 runs (20 atoms): 498 to 1,066 s each on 16 vCPUs (AMD EPYC, Intel Xeon).", "LDA relaxation in VASP, 2 runs (20 atoms): 141 to 301 s each on 16 vCPUs (AMD EPYC).", "LDA forces on displaced atoms in VASP, 5 runs (20 atoms): 120 to 623 s each on 16 vCPUs (AMD EPYC).", "PBEsol levels on a fine mesh in VASP, 2 runs (20 atoms): 107 to 229 s each on 16 vCPUs (AMD EPYC, Intel Xeon)."]}